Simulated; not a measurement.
{"formula": "ScB2C", "space_group": "Pbam", "property": "Bader charges", "method": {"name": "r²SCAN, with Bader's analysis of the density", "program": "our DFT code", "known_error": "In our tests on over 100 crystals, our DFT code's and VASP's mean charges of an element differed by 0.01 e in the median, and by about 0.3 e at most, in perchlorates, where our DFT code's match a calculation with all the electrons."}, "notes": ["Sites are numbered by element in the order of the structure's list, and are given only where an element's atoms differ by 0.05 e or more.", "A Bader charge is not an oxidation state: in a salt it's usually smaller, and in an alloy it also counts how the atoms share the space.", "Our own script averages the atoms' charges, and gives any maximum of the density on a bond between two like atoms of a non-metal or metalloid to those atoms.", "Electrons between the atoms, as in an electride, count as an atom's unless the density has a maximum there."], "values": {"mean_charges_e": {"Sc": 1.69, "B": 0.43, "C": -2.55}, "charges_of_unlike_sites_e": {"B1": 0.19, "B2": 0.67}, "mean_basin_volumes_Å3": {"Sc": 9.4, "B": 7.1, "C": 13.6}}, "structure": {"cell": {"a": 6.56, "b": 6.69, "c": 3.391}, "sites": [["Sc", "4g", 0.1897, 0.1933, 0], ["B", "4h", 0.0955, 0.9079, 0.5], ["B", "4h", 0.1529, 0.4678, 0.5], ["C", "4h", 0.0407, 0.6796, 0.5]], "relaxed_in": "r²SCAN", "starting_structure": "a guess, made by putting other elements into another crystal's structure, and relaxing or resizing it with learned potentials"}, "ground_state": {"method": "r²SCAN", "program": "our DFT code", "energy_above_hull_meV_per_atom": 19, "magnetic_order": "none"}, "run_times": {"this_property": ["Our DFT code, r²SCAN single point with Bader charges (16 atoms, 576 k-points): 15 s on 16 vCPUs (AMD EPYC)."]}}